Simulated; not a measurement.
{"material": "amorphous Ge₂₉Si₉Te₆₂", "family": "chalcogenide glasses", "design": {"Ge": 29, "As": 0, "Sb": 0, "Si": 9, "Ga": 0, "chalcogens": {"Te": 100}}, "nominal_atomic_percent": {"Ge": 29, "Si": 9, "Te": 62.0}, "method": "One small cell of this glass, which a learned potential quenched from the melt. r²SCAN-D3 in the DFT code relaxed the atoms without spin, in a cell whose volume the potential had set, and HSE06 was run on the result. A gap lies between a cell's highest filled and lowest empty levels at Γ. The gap without tail states leaves about four orbitals per hundred atoms out of each band. The formation energy is from the elements' crystals, with no correction. The quench is many orders of magnitude faster than any real melt's, and the glass has no hydrogen or pores, so a deposited film may be denser or lighter. This composition may crystallise or unmix when it is really melted. In tests r²SCAN-D3 lowered the potential's resting cells by 20 to 75 meV/atom, so the potential's structures are approximate.", "check_against_measurements": "None of these values has been checked against measurements.", "atoms_in_the_cell": {"Ge": 23, "Si": 7, "Te": 49}, "shows_crystalline_order": false, "formation_energy_ev_per_atom": 0.041, "r2scan_gap_ev": 0.33, "r2scan_gap_without_tail_states_ev": 1.023, "hse06_gap_ev": 0.536, "hse06_gap_without_tail_states_ev": 1.352, "relaxation": {"converged": true, "steps": 19, "energy_change_ev": -2.358, "largest_force_left_ev_per_angstrom": 0.062}, "structure_from_the_learned_potential": {"cubic_cell_side_angstrom": 13.899, "positions_angstrom": {"Ge": [[1.029, 12.004, 8.708], [7.309, 7.037, 3.296], [6.954, 0.963, 0.648], [2.956, 6.631, 7.012], [4.461, 0.821, 0.891], [2.463, 6.009, 11.944], [10.43, 12.984, 1.386], [2.356, 11.407, 2.236], [13.252, 5.713, 9.776], [8.76, 6.192, 7.138], [11.787, 11.369, 6.737], [6.056, 8.534, 4.853], [9.775, 7.26, 11.169], [8.742, 9.408, 8.28], [0.236, 1.382, 1.046], [12.742, 0.066, 11.987], [1.84, 8.594, 9.767], [5.284, 2.036, 11.427], [7.995, 13.444, 11.438], [5.685, 1.077, 4.681], [13.084, 10.892, 1.228], [2.859, 11.672, 6.757], [3.5, 10.802, 4.403]], "Si": [[6.621, 7.803, 13.47], [11.92, 5.617, 13.556], [5.368, 13.364, 8.411], [6.671, 2.853, 7.845], [13.854, 4.041, 5.669], [12.735, 1.085, 8.34], [12.805, 4.653, 2.607]], "Te": [[9.476, 0.008, 3.758], [10.724, 7.643, 8.135], [12.281, 3.534, 7.603], [6.072, 11.081, 4.15], [7.577, 5.946, 12.119], [11.148, 10.059, 2.849], [0.678, 7.97, 7.499], [8.544, 10.101, 10.892], [11.235, 4.613, 11.349], [0.192, 12.971, 2.584], [8.01, 2.104, 2.762], [9.187, 11.324, 6.547], [9.287, 5.925, 4.615], [8.629, 4.125, 8.762], [6.004, 3.655, 5.579], [7.596, 0.471, 7.837], [5.108, 10.901, 8.003], [3.915, 7.048, 9.825], [10.496, 4.755, 1.564], [7.979, 12.481, 0.188], [13.287, 6.231, 4.519], [4.632, 3.3, 9.256], [6.669, 7.809, 7.448], [5.957, 9.654, 11.884], [7.78, 2.27, 12.347], [12.036, 11.463, 12.777], [3.435, 2.584, 13.162], [12.598, 10.738, 9.11], [12.875, 9.762, 4.97], [8.19, 8.615, 1.379], [3.81, 12.282, 0.264], [1.23, 9.281, 1.197], [5.104, 13.318, 10.979], [4.497, 6.959, 0.685], [0.256, 7.701, 11.632], [11.256, 8.048, 13.353], [2.303, 10.945, 10.744], [10.935, 0.506, 10.002], [2.331, 4.028, 6.39], [12.72, 13.743, 6.15], [5.904, 5.11, 2.189], [13.32, 2.433, 3.686], [0.329, 5.098, 0.569], [1.291, 4.04, 10.573], [3.61, 0.363, 6.792], [3.503, 1.533, 3.156], [11.49, 1.385, 0.17], [1.015, 0.672, 9.539], [3.469, 8.088, 4.549]]}}, "structure_relaxed_by_dft": {"cubic_cell_side_angstrom": 13.899, "positions_angstrom": {"Ge": [[1.393, 11.702, 8.902], [6.965, 7.053, 3.201], [6.987, 0.934, 0.633], [3.04, 6.486, 7.054], [4.514, 0.775, 0.931], [2.501, 5.556, 12.175], [10.541, 12.874, 1.052], [2.242, 11.629, 2.289], [13.259, 5.663, 9.958], [8.571, 6.571, 6.935], [12.199, 11.454, 6.609], [5.665, 8.437, 4.766], [9.524, 6.849, 11.131], [8.614, 9.857, 8.243], [13.791, 1.338, 0.104], [13.251, 13.775, 11.945], [2.036, 8.269, 10.042], [5.274, 2.083, 11.46], [8.183, 13.331, 11.305], [5.895, 1.009, 4.747], [13.126, 10.843, 0.923], [3.112, 11.721, 6.956], [3.196, 10.769, 4.574]], "Si": [[6.699, 7.999, 13.424], [11.602, 5.904, 13.715], [5.572, 13.492, 8.359], [6.763, 3.08, 7.866], [13.577, 3.914, 5.738], [13.128, 0.936, 8.497], [12.284, 4.705, 2.826]], "Te": [[9.4, 13.369, 3.453], [10.527, 7.989, 7.934], [12.36, 3.253, 7.886], [5.751, 10.925, 4.004], [7.48, 5.794, 12.619], [11.405, 9.923, 2.75], [0.926, 7.981, 7.694], [8.925, 10.484, 10.983], [11.187, 4.629, 11.57], [13.849, 13.146, 2.017], [8.072, 1.795, 2.874], [9.644, 11.721, 6.589], [9.066, 6.11, 4.412], [8.658, 4.541, 8.613], [5.882, 3.611, 5.603], [7.784, 0.748, 7.91], [5.516, 11.02, 7.983], [4.081, 6.739, 10.151], [10.079, 4.887, 1.564], [7.943, 12.476, 0.041], [12.572, 6.095, 4.954], [4.638, 3.253, 9.244], [6.189, 7.613, 7.232], [6.278, 9.674, 11.565], [7.748, 2.321, 12.444], [12.511, 11.245, 12.278], [3.292, 2.33, 13.122], [12.833, 10.68, 9.028], [13.288, 9.92, 4.748], [8.084, 8.699, 1.536], [3.974, 12.185, 0.44], [1.415, 9.425, 1.146], [5.275, 13.404, 10.901], [4.384, 7.588, 0.511], [0.422, 7.427, 11.898], [10.897, 8.217, 13.128], [2.567, 10.648, 10.956], [11.334, 0.585, 10.257], [2.162, 4.105, 5.986], [13.511, 13.707, 6.259], [5.263, 5.461, 2.026], [12.75, 2.438, 3.819], [13.818, 5.439, 0.946], [1.143, 3.782, 10.628], [3.642, 0.434, 6.953], [3.711, 1.611, 3.201], [11.085, 1.448, 0.08], [1.304, 0.265, 9.94], [3.06, 8.033, 4.571]]}}, "run_times": ["a learned potential's quench at 0.5 K/ps in LAMMPS, 4 melts to a run, 4 runs (400 atoms): 5,611 to 7,897 s each on 4 vCPUs (AMD EPYC).", "a learned potential's quench of 6 small cells in LAMMPS (79 atoms): 275 s on 4 vCPUs (AMD EPYC).", "r²SCAN-D3 relaxation, 6 runs (79 atoms): 89 to 271 s each on 16 vCPUs (AMD EPYC).", "r²SCAN-D3 single point, 6 runs (79 atoms): 9 to 18 s each on 16 vCPUs (AMD EPYC).", "HSE06 single point, 6 runs (79 atoms): 29 to 42 s each on 16 vCPUs (AMD EPYC)."]}